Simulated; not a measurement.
{"property": "cleavage", "host": "InP", "host_structure": "zinc-blende", "plane": "(1 0 0)", "series": ["The cleavage of zinc-blende InP", "The cleavage of zinc-blende crystals on (1 0 0)"], "definition": "The work of separation is the energy to part the crystal at a cut, per unit area, and so is the sum of the two new faces' energies. The rigid one moves the two sides apart with no atom relaxed, and the traction is its slope with the opening. The cut is the one with the lowest relaxed work that was found in the plane's own cell, and the lowest work also counts any wider cell that was searched. Griffith's toughness is the stress intensity at which a sharp mode-I crack on this plane releases the lowest work, by anisotropic elasticity in plane strain. It is given as a range over the directions of the crack's front. It leaves out lattice trapping and plastic flow, so a ductile metal's real toughness is far higher. The z axis is the plane's normal, so a slab's upper face is (1 0 0).", "method": "r²SCAN in VASP 6.6.1 (a patched build), on 14 atoms that are 20.7 Å thick, in a cell of 4.18 × 4.18 Å, with about 12.5 Å of vacuum once they're apart. The learned potential PET-MAD ranked 1 cut of the plane's own cell, and searched the lowest for other forms, in 58 relaxations from shakes and bursts of heat. It searched 3 doubled cells and the 2×2 one likewise, for reconstructions and stepped cuts, in 6298 more. r²SCAN then relaxed the starts that are listed, and every value and structure here is DFT's. No atom was added or removed, and a reconstruction of a longer period would be missed. Proposed forms in which a layer peels off were left out, since in a metastable crystal they begin another phase. So were clean faces on which the search's heat or hard shakes had put an atom on another element's site, or sunk one metal below another, which takes diffusion. The slab's middle, with 4 of its atoms, was held as in the crystal. The rest was relaxed on 32 k-points, and the energy is on 81 k-points, with Gaussian smearing of 0.1 eV and, where its faces differ, a dipole correction. A relaxation had that only if the slab has a gap and its two vacuum levels differ by over 1 eV. The closed cell has the same points in the plane, and its cut was opened by lengthening its third vector, with fewer points along that as it opens. All values are from plane waves to 600 eV and the PAW datasets In_d_GW and P_h. Stresses were corrected for the basis's Pulay stress. Moments, parallel on each face, were tried on the atoms that lose bonds, in the rigid cut and in any low slab with a gap under 0.6 eV. A magnetic state is given if it's over 4 meV lower, so where moments are just setting in, a traction can be too high by a few per cent of the peak. PBEsol and r²SCAN+rVV10 repeated the key energies, and the traction at r²SCAN's peak, as single points on its structures, strained to their own lattices, but for r²SCAN+rVV10, which is on r²SCAN's. HSE06 repeated the relaxed work on the unstrained structures and 16 k-points, with r²SCAN's change to the finer mesh added. The other functionals had the starting moments of r²SCAN's magnetic states, and tried no others. Bader's charges are from critic2. Neighbours are listed out to 3.12 Å, or to 1.22 times the nearest one's distance if that is more, and gaps are those on the k-mesh. There is no spin–orbit coupling, zero-point motion or temperature.", "known_errors": "On the cases calculated so far, the main method missed its check against published measurements, most of them taken from abstracts or at second hand: Griffith's toughness was off by 31% (0.18 MPa√m) at the median of 37 measured planes of brittle crystals, and too low in 25, and the order was right in 92% of the pairs whose measurements differ by over 30%. The plane of lowest toughness was one that is seen to cleave most readily in 36 of 47 crystals. In a sample of planes, a finer k-mesh or a thicker slab moved the work by under 1%, but by 3% where a face reconstructs deeply. Single points in a second code, our DFT code, on the same structures gave most works within 2%, and all within about 4%. With dispersion a slab still attracts its images: twice the vacuum raised such functionals' works by up to 0.013 J/m², which is 3% of a layered crystal's. A harder search of the wider cells was then added wherever a wider form competes, except in metallic elements, but such a plane may have a still lower one. The traction is that of the cut of the lowest rigid work, and on the learned potential another cut's peak is over 10% lower in 4% of planes.", "doubts": ["Some of these results are doubtful; see the notes after them."], "rigid_work_of_separation_J_per_m2": {"r2SCAN": 3.59, "PBEsol": 3.56, "r2SCAN+rVV10": 3.85}, "relaxed_work_of_separation_J_per_m2": {"r2SCAN": 3.03, "PBEsol": 2.68, "r2SCAN+rVV10": 3.24, "HSE06": 3.1}, "relaxed_work_of_separation_in_a_wider_cell_J_per_m2": {"r2SCAN": 1.924, "PBEsol": 1.819, "r2SCAN+rVV10": 2.16, "HSE06": 1.859}, "agreement_on_the_lowest_work": "The methods span 0.341 J/m², or 18% of their mean size.", "peak_traction_GPa": {"r2SCAN": 24.1, "PBEsol": 22.8, "r2SCAN+rVV10": 24.6}, "agreement_on_the_traction": "The methods span 1.8 GPa, or 8% of their mean size.", "opening_at_the_peak_r2SCAN_ang": 0.84, "Griffith_toughness_r2SCAN_MPa_sqrt_m": [0.413, 0.424], "stiffness_along_the_normal_r2SCAN_GPa": 98, "cut": {"bonds_broken_in_the_cell": "2 In–P of 2.56 Å", "outermost_atoms": "1 P on the upper face and 1 In on the lower", "gap_between_its_atomic_planes_ang": 1.48, "bonds_broken_per_nm2": 11.5, "rigid_work_per_broken_bond_r2SCAN_eV": 1.96}, "perfect_crystal_r2SCAN": {"space_group": "F-43m (216)", "conventional_cell_to_which_the_indices_refer": {"a_ang": 5.906}, "gap_eV": 1.02, "atoms": [{"element": "In", "neighbours_ang": "4 P at 2.558", "bader_charge_e": 0.95}, {"element": "P", "neighbours_ang": "4 In at 2.558", "bader_charge_e": -0.95}]}, "rigid_opening_r2SCAN": {"columns": ["opening_ang", "energy_J_per_m2", "traction_GPa", "gap_eV", "largest_moment_muB"], "rows": ["0 | 0.0 | 0.02 | 1.02 | –", "0.15 | 0.061 | 7.84 | 0.92 | –", "0.3 | 0.229 | 14.3 | 0.74 | –", "0.45 | 0.481 | 19.0 | 0.5 | –", "0.6 | 0.793 | 22.2 | 0.22 | –", "0.8 | 1.259 | 23.9 | 0.0 | –", "0.84 | 1.355 | 24.1 | 0.0 | –", "1.05 | 1.853 | 22.4 | 0.0 | –", "1.4 | 2.504 | 14.9 | 0.0 | 0.13", "1.9 | 3.042 | 7.34 | 0.0 | 0.2", "2.6 | 3.373 | 2.75 | 0.0 | 0.24", "3.6 | 3.613 | 0.77 | 0.0 | 0.16", "apart | 3.592 | – | 0.0 | 0.31"]}, "starts_on_the_coarser_mesh_r2SCAN": [{"start": "the rigid cut", "work_J_per_m2": 3.69}, {"start": "the potential's lowest", "work_J_per_m2": 3.05}, {"start": "a trial of moments", "work_J_per_m2": 3.55}, {"start": "a trial of moments", "work_J_per_m2": 3.03, "ended": "as the one given"}, {"start": "a shake of the best", "work_J_per_m2": 3.03}, {"start": "the potential's lowest", "cells": 2, "cut": "another, which is stepped", "work_J_per_m2": 1.92, "ended": "as the one given"}, {"start": "the potential's lowest", "cells": 4, "work_J_per_m2": 2.02}, {"start": "a trial of moments", "cells": 4, "work_J_per_m2": 1.99}, {"start": "a shake of the best", "cells": 2, "cut": "another, which is stepped", "work_J_per_m2": 1.92}], "relaxed_slab_r2SCAN": {"slab_gap_eV": 0.0, "work_function_eV": {"upper_face": 4.37, "lower_face": 4.55}, "moment_muB_per_cell": 0.44, "outermost_atoms_of_the_upper_face": [{"element": "P", "depth_ang": 0.0, "moved_outwards_ang": -0.95, "moved_sideways_ang": 2.35, "neighbours_ang": "1 P at 2.213, 1 In at 2.631, 1 In at 2.690", "bader_charge_e": -0.5, "moment_muB": 0.0}, {"element": "In", "depth_ang": 0.44, "moved_outwards_ang": 0.09, "moved_sideways_ang": 1.48, "neighbours_ang": "1 P at 2.631, 1 P at 2.690, 1 P at 2.721, 1 P at 3.132", "bader_charge_e": 0.79, "moment_muB": 0.0}, {"element": "P", "depth_ang": 1.95, "moved_outwards_ang": 0.05, "moved_sideways_ang": 0.52, "neighbours_ang": "1 P at 2.213, 1 In at 2.627, 1 In at 2.647, 1 In at 2.721", "bader_charge_e": -0.7, "moment_muB": 0.0}], "outermost_atoms_of_the_lower_face": [{"element": "In", "depth_ang": 0.0, "moved_outwards_ang": -0.1, "moved_sideways_ang": 0.97, "neighbours_ang": "2 P at 2.657", "bader_charge_e": 0.52, "moment_muB": 0.09}, {"element": "P", "depth_ang": 1.32, "moved_outwards_ang": 0.06, "moved_sideways_ang": 0.01, "neighbours_ang": "2 In at 2.582, 2 In at 2.657", "bader_charge_e": -0.97, "moment_muB": 0.06}], "structure": {"cell_ang": [[4.176, 0.0, 0.0], [0.0, 4.176, 0.0], [0.0, 0.0, 31.7]], "atoms_ang": ["In 2.089 1.116 6.351", "P 0.001 2.100 7.667", "In 4.177 4.188 9.186", "P 2.089 4.170 10.681", "In 6.264 6.260 12.146", "P 4.176 6.265 13.633", "In 8.353 8.353 15.110", "P 6.265 8.353 16.586", "In 10.441 10.441 18.063", "P 8.355 10.405 19.553", "In 12.638 12.478 21.033", "P 10.537 13.034 22.544", "In 16.085 14.834 24.054", "P 14.034 16.422 24.496"]}}, "slab_in_the_wider_cell_r2SCAN": {"cell": "5.91 × 5.91 Å", "sort": "a stepped cut, which shares the atoms otherwise between the sides", "slab_gap_eV": 1.34, "ionisation_energy_of_the_highest_filled_level_which_may_be_a_surface_state_eV": 5.06, "outermost_atoms_of_either_face": [{"element": "In", "depth_ang": 0.0, "neighbours_ang": "2 P at 2.385", "bader_charge_e": 0.71}, {"element": "P", "depth_ang": 0.26, "neighbours_ang": "1 In at 2.385, 2 In at 2.625", "bader_charge_e": -0.76}, {"element": "In", "depth_ang": 1.82, "neighbours_ang": "2 P at 2.566, 2 P at 2.625", "bader_charge_e": 0.88}], "structure": {"cell_ang": [[4.176, -4.176, 0.0], [4.176, 4.176, 0.0], [0.0, 0.0, 33.2]], "atoms_ang": ["In -2.087 -2.090 7.376", "In 0.001 -4.178 9.197", "P -4.459 -2.090 7.633", "P 0.284 -2.090 7.633", "In -4.176 -4.178 9.197", "In -2.087 -6.266 12.155", "P -6.264 -4.184 10.687", "P -2.087 -4.172 10.687", "In -6.264 -6.266 12.168", "In -4.176 -8.354 15.110", "P -8.355 -6.266 13.636", "P -4.173 -6.266 13.636", "In -8.352 -8.354 15.110", "In -6.264 -10.443 18.063", "P -10.440 -8.354 16.586", "P -6.264 -8.354 16.586", "In -10.440 -10.443 18.063", "In -8.352 -12.531 21.004", "P -12.529 -10.446 19.537", "P -8.352 -10.440 19.537", "In -12.529 -12.531 21.018", "In -10.440 -14.619 23.975", "P -14.623 -12.531 22.485", "P -10.434 -12.531 22.485", "In -14.617 -14.619 23.975", "In -12.529 -16.707 25.796", "P -16.705 -14.902 25.540", "P -12.528 -14.336 25.540"]}}, "notes_on_the_results": {"doubts": ["From either of two starts, a single point for PBEsol's value kept under half the moments of the state that it repeats, so it may be another magnetic state's.", "Even in the plane's own cell, the clean faces are a reconstruction that the search found, and which may need heat to form. Relaxed as they were cut, their work without spin is 0.65 J/m², or 21%, higher.", "The cut's two faces differ, and charge or a field can pass between them through so thin a slab. The work may then depend on its thickness. The rigid cut has no gap, as is usual for a polar cut, whose work may be much lower with a stepped cut in a larger cell than was searched."]}, "run_times": ["r²SCAN relaxation of the crystal, in VASP (2 atoms): 186 s on 16 vCPUs (AMD EPYC).", "a search of cuts and their faces on the learned potential PET-MAD (14 atoms): 120 s on 16 vCPUs (AMD EPYC).", "r²SCAN relaxation of a slab, in VASP, 6 runs (14 to 28 atoms): 767 to 3,329 s each on 16 vCPUs (AMD EPYC).", "r²SCAN trial of moments, in VASP (14 atoms): 1,283 s on 16 vCPUs (AMD EPYC).", "r²SCAN relaxation of a slab, from a shake, in VASP, 2 runs (14 to 28 atoms): 1,816 to 4,965 s each on 16 vCPUs (AMD EPYC, Intel Xeon).", "r²SCAN single point of the closed cell, in VASP, 2 runs (14 atoms): 109 to 302 s each on 16 vCPUs (AMD EPYC).", "r²SCAN single point of a slab, in VASP, 7 runs (14 to 28 atoms): 466 to 5,541 s each on 16 vCPUs (AMD EPYC, Intel Xeon).", "r²SCAN single point of a partly opened cut, in VASP, 11 runs (14 atoms): 730 to 2,428 s each on 16 vCPUs (AMD EPYC, Intel Xeon).", "PBEsol relaxation of the crystal, in VASP (2 atoms): 40 s on 16 vCPUs (AMD EPYC).", "PBEsol single point of the closed cell, in VASP (14 atoms): 154 s on 16 vCPUs (AMD EPYC).", "PBEsol single point of a slab, in VASP, 7 runs (14 to 28 atoms): 724 to 4,016 s each on 16 vCPUs (AMD EPYC).", "PBEsol single point of a partly opened cut, in VASP (14 atoms): 341 s on 16 vCPUs (AMD EPYC).", "r²SCAN+rVV10 single point of the closed cell, in VASP (14 atoms): 224 s on 16 vCPUs (AMD EPYC).", "r²SCAN+rVV10 single point of a slab, in VASP, 4 runs (14 to 28 atoms): 2,051 to 7,817 s each on 16 vCPUs (AMD EPYC).", "r²SCAN+rVV10 single point of a partly opened cut, in VASP (14 atoms): 842 s on 16 vCPUs (AMD EPYC).", "HSE06 single point of the closed cell, in VASP (14 atoms): 1,577 s on 32 vCPUs (AMD EPYC).", "HSE06 single point of a slab, in VASP, 3 runs (14 to 28 atoms): 6,847 to 21,665 s each on 32 vCPUs (AMD EPYC, Intel Xeon).", "a search of faces in a wider cell on the learned potential PET-MAD, 10 runs (28 to 56 atoms): 608 to 8,120 s each on 16 vCPUs (AMD EPYC, Intel Xeon).", "r²SCAN relaxation of a slab, in VASP, 3 runs (56 atoms): 5,968 to 9,288 s each on 32 vCPUs (AMD EPYC, Intel Xeon).", "r²SCAN trial of moments, in VASP (56 atoms): 12,735 s on 32 vCPUs (AMD EPYC).", "r²SCAN phonons and stiffness of the unstrained crystal, in VASP (32 atoms): 2,566 s on 32 vCPUs (AMD EPYC)."]}